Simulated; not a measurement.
{"formula": "ZnAl2B28", "space_group": "P1", "property": "Seebeck coefficient against doping and temperature", "of": {"carriers": "electrons"}, "method": {"name": "Boltzmann equation at a constant relaxation time, on r²SCAN's bands with spin–orbit coupling", "program": "The DFT code and BoltzTraP2 26.3.1", "known_error": "In our tests on 18 doped crystals with gaps under 1 eV in r²SCAN, it missed 76 measured coefficients by 24 μV/K in the median, and nine in ten by under 100. Our checks add no k-points between the lines that a note describes, so a value can occasionally be off by several times what they show, above all where many bands cross near an edge, as in a supercell."}, "notes": ["But for a few atoms, the crystal's cell is nearly 2 copies of a smaller one. The smaller cell's bands and phonon branches are folded into this one's zone, so a gap may be direct, or a state or mode lie at Γ, only by that folding.", "Each mass is that of one parabolic band with as many electrons and the same conductivity or Seebeck coefficient. Those are of the electrons alone, and count the undoped crystal's own among them.", "The values without an axis are for grains of all orientations side by side. In so low a symmetry the axes are the conductivity's principal ones, which are found anew at each doping and temperature.", "While one sign of carrier conducts, the coefficient depends on how the relaxation time changes with energy, and not on its length. The second set of values has scattering in proportion to the density of states, which in doped crystals missed measurements by more, nearly always falling short, and sometimes had the wrong sign.", "The highest power factor is sought among the dopings of 10¹⁷ to 10²¹ per cm³ that give the coefficient the carriers' own sign, and leave the Fermi level within 0.5 eV of the gap.", "Doping only moves the Fermi level in the static crystal's bands, which is crude at 10²¹ per cm³. Phonon drag and polarons are left out, and whether the crystal can be so doped or so heated isn't calculated."], "caution": "Some of these results are doubtful; see the notes after them.", "structure": {"cell": {"a": 7.149, "b": 7.157, "c": 10.94, "alpha": 102.21, "beta": 101.45, "gamma": 111.52}, "sites": [["Zn", "1a", -0.0017, -0.0049, -0.0004], ["Zn", "1a", 0.221, 0.5614, 0.3164], ["Al", "1a", 0.5534, 0.2108, 0.6353], ["Al", "1a", 0.5727, 0.4926, 0.9044], ["Al", "1a", 0.6101, 0.792, 0.1664], ["Al", "1a", 0.9356, 0.5506, 0.5933], ["B", "1a", 0.1855, 0.2798, 0.4456], ["B", "1a", 0.1862, 0.1252, 0.289], ["B", "1a", 0.1877, 0.7792, 0.9471], ["B", "1a", 0.1876, 0.6219, 0.7904], ["B", "1a", 0.2078, 0.1363, 0.5639], ["B", "1a", 0.2097, 0.383, 0.8153], ["B", "1a", 0.2108, 0.6326, 0.0647], ["B", "1a", 0.2161, 0.8916, 0.3153], ["B", "1a", 0.2249, 0.394, 0.9831], ["B", "1a", 0.2311, 0.9004, 0.4836], ["B", "1a", 0.3475, 0.14, 0.4394], ["B", "1a", 0.3441, 0.6355, 0.9437], ["B", "1a", 0.3553, 0.2991, 0.7248], ["B", "1a", 0.3578, 0.0451, 0.0406], ["B", "1a", 0.356, 0.6994, 0.6933], ["B", "1a", 0.3554, 0.7989, 0.2247], ["B", "1a", 0.3586, 0.2029, 0.1978], ["B", "1a", 0.3588, 0.5456, 0.5398], ["B", "1a", 0.393, 0.3113, 0.0667], ["B", "1a", 0.3991, 0.8162, 0.5673], ["B", "1a", 0.495, 0.0405, 0.1959], ["B", "1a", 0.499, 0.5384, 0.6934], ["B", "1a", 0.549, 0.2133, 0.9846], ["B", "1a", 0.5559, 0.6982, 0.3258], ["B", "1a", 0.552, 0.4642, 0.2344], ["B", "1a", 0.5529, 0.9631, 0.7365], ["B", "1a", 0.5551, 0.1981, 0.8238], ["B", "1a", 0.5577, 0.7201, 0.4864], ["B", "1a", 0.6171, 0.5483, 0.5658], ["B", "1a", 0.6192, 0.0471, 0.0656], ["B", "1a", 0.6185, 0.7934, 0.8147], ["B", "1a", 0.6225, 0.2942, 0.3152], ["B", "1a", 0.6236, 0.3122, 0.4754], ["B", "1a", 0.6195, 0.8115, 0.9761], ["B", "1a", 0.6756, 0.4692, 0.1083], ["B", "1a", 0.6812, 0.9744, 0.6068], ["B", "1a", 0.7767, 0.1959, 0.2339], ["B", "1a", 0.7803, 0.7021, 0.7341], ["B", "1a", 0.8166, 0.2142, 0.5729], ["B", "1a", 0.8137, 0.3061, 0.1024], ["B", "1a", 0.8159, 0.4635, 0.2597], ["B", "1a", 0.8145, 0.967, 0.7623], ["B", "1a", 0.8162, 0.8123, 0.6056], ["B", "1a", 0.82, 0.715, 0.0749], ["B", "1a", 0.8269, 0.3747, 0.8569], ["B", "1a", 0.8264, 0.874, 0.362], ["B", "1a", 0.9442, 0.1133, 0.3181], ["B", "1a", 0.9497, 0.6162, 0.8177], ["B", "1a", 0.9583, 0.1241, 0.4848], ["B", "1a", 0.9628, 0.6223, 0.9848], ["B", "1a", 0.962, 0.3723, 0.7379], ["B", "1a", 0.9657, 0.8775, 0.239], ["B", "1a", 0.9837, 0.3853, 0.0102], ["B", "1a", 0.9854, 0.2295, 0.8558], ["B", "1a", 0.9883, 0.7316, 0.3535], ["B", "1a", 0.9905, 0.8848, 0.5109]], "relaxed_in": "r²SCAN", "starting_structure": "a guess, made by putting other elements into another crystal's structure, and relaxing or resizing it with learned potentials"}, "values": {"net_doping_per_cm3": [1e+18, 1e+19, 1e+20, 1e+21], "seebeck_coefficient_microvolt_per_K": {"300 K": [-560, -364, -182, -43], "600 K": [-641, -450, -256, -73], "900 K": [-172, -448, -288, -90]}, "seebeck_coefficient_with_scattering_by_density_of_states_microvolt_per_K": {"300 K": [-490, -294, -122, -33], "600 K": [-590, -398, -210, -58], "900 K": [-216, -420, -255, -76]}, "seebeck_coefficient_by_axis_microvolt_per_K": {"best conducting": {"300 K": [-565, -368, -184, -45], "600 K": [-642, -452, -257, -77], "900 K": [-156, -450, -290, -93]}, "second": {"300 K": [-561, -365, -184, -37], "600 K": [-642, -449, -254, -65], "900 K": [-261, -452, -283, -82]}, "third": {"300 K": [-544, -348, -171, -51], "600 K": [-635, -450, -257, -83], "900 K": [-31, -425, -295, -104]}}, "conductivity_over_relaxation_time_1e18_per_ohm_m_s": {"300 K": [0.029, 0.29, 2.7, 20], "600 K": [0.024, 0.24, 2.3, 18], "900 K": [0.074, 0.21, 1.9, 15]}, "conductivity_over_relaxation_time_by_axis_1e18_per_ohm_m_s": {"best conducting": {"300 K": [0.039, 0.39, 3.8, 27], "600 K": [0.033, 0.33, 3.2, 25], "900 K": [0.1, 0.3, 2.7, 22]}, "second": {"300 K": [0.034, 0.34, 3.2, 24], "600 K": [0.029, 0.28, 2.7, 21], "900 K": [0.079, 0.25, 2.3, 18]}, "third": {"300 K": [0.013, 0.12, 1.1, 7.8], "600 K": [0.0098, 0.096, 0.92, 7.3], "900 K": [0.038, 0.09, 0.81, 6.6]}}, "undoped_seebeck_coefficient_microvolt_per_K": {"600 K": -38, "900 K": -32}, "undoped_seebeck_coefficient_with_scattering_by_density_of_states_microvolt_per_K": {"600 K": -111, "900 K": -95}, "undoped_seebeck_coefficient_by_axis_microvolt_per_K": {"best conducting": {"600 K": 11, "900 K": -3}, "second": {"600 K": -168, "900 K": -137}, "third": {"600 K": 90, "900 K": 90}}, "undoped_conductivity_over_relaxation_time_1e18_per_ohm_m_s": {"600 K": 0.003, "900 K": 0.07}, "undoped_conductivity_over_relaxation_time_by_axis_1e18_per_ohm_m_s": {"best conducting": {"600 K": 0.0043, "900 K": 0.1}, "second": {"600 K": 0.0031, "900 K": 0.072}, "third": {"600 K": 0.0015, "900 K": 0.038}}, "undoped_carriers_of_each_sign_per_cm3": {"600 K": 6.6e+16, "900 K": 1.9e+18}, "fermi_level_above_the_conduction_band_bottom_eV": {"300 K": [-0.1, -0.04, 0.03, 0.18], "600 K": [-0.27, -0.15, -0.02, 0.17], "900 K": [-0.38, -0.27, -0.09, 0.15]}, "conductivity_mass_in_electron_masses": {"300 K": [0.98, 0.99, 1.0, 1.4], "600 K": [1.2, 1.2, 1.2, 1.6], "900 K": [1.4, 1.4, 1.4, 1.8]}, "seebeck_mass_in_electron_masses": {"300 K": [1.7, 1.7, 1.8, 1.4], "600 K": [1.7, 1.7, 1.7, 1.3], "900 K": [1.5, 1.5, 1.4, 1.1]}, "highest_power_factor_over_relaxation_time_1e10_W_per_m_K2_s": {"300 K": 9.5, "600 K": 18, "900 K": 21}, "doping_at_that_power_factor_per_cm3": {"300 K": 2e+20, "600 K": 3e+20, "900 K": 3e+20}, "seebeck_coefficient_at_that_power_factor_microvolt_per_K": {"300 K": -141, "600 K": -172, "900 K": -187}, "gap_of_these_bands_eV": 0.83}, "ground_state": {"method": "r²SCAN", "program": "dft", "energy_above_hull_meV_per_atom": 0, "magnetic_order": "none"}, "notes_on_the_results": {"notes": ["The undoped crystal's own electrons and holes change the coefficient by 10 μV/K or more up to 10¹⁹ per cm³ at 900 K, and the second set's often at heavier doping and lower temperature too. Those values hang on the gap, and on giving electrons and holes the same relaxation time. r²SCAN usually makes a gap too narrow. HSE06 gives these bands a gap of 1.27 eV.", "The bands have a gap of 0.83 eV, against a gap of 0.83 eV without spin–orbit coupling.", "Within 0.3 eV of their bottom, the conduction bands have minima at a point near k = (−0.03, 0.3, 0.33) (2 valleys). Here k is in the reciprocal axes of the conventional cell. Valleys with a barrier of under 15 meV between them count as one. Where two bands cross, the interpolation can make the crossing look like a valley.", "The sums count the calculated bands' states within 1.2 eV of the band edges, with BoltzTraP2's limit on the Fermi function's argument (fd._FD_XMAX) set to 60. For the second set, our script finds the mean squared velocity at each energy in bins of 0.005 meV, on up to eight randomly shifted k-meshes.", "BoltzTraP2 interpolated the bands from 2,196 k-points that symmetry leaves distinct, and misses further points near the edges by about 1 meV. The crystal's lattice planes lie up to 10.2 Å apart, so each k-point near a band edge was put on a line of 16 across the zone, at right angles to those planes. As a check, the sums were repeated with lines of half as many, and with a Fourier series that is smoother from one line to the next, each time with other random shifts. That changes the given tables of Seebeck coefficients and conductivities by 1% or less, with a coefficient's size taken as at least 86 μV/K and at most 500.", "The undoped values hang on the gap, and the coefficient above all on the assumption that electrons and holes have the same relaxation time. At 600 K they hold only for a perfect crystal, since a real one's defects can outnumber so few carriers. At 300 K so few carriers cross the gap that they aren't given.", "The remaining notes are on the crystal's structure and ground state.", "At its size, the gap in r²SCAN is typically 20 to 40% too narrow, by our tests, and can be under half the real one."]}, "run_times": {"this_property": ["r²SCAN+SOC single point with band energies, 4 runs (62 atoms, 48 k-points): from 3.1 min (bands at 51 k-points) to 4.8 min (bands at 154 k-points) on 16 vCPUs (Intel Xeon), summing to 16 min.", "r²SCAN+SOC single point with band energies, 10 runs (62 atoms, 48 k-points): from 5.5 min (bands at 181 k-points) to 8.8 min (bands at 180 k-points) on 16 vCPUs (Intel Xeon), summing to 71 min.", "BoltzTraP2, band interpolation and Boltzmann transport, 3 runs (62 atoms, 24 bands): from 31 s (1,100 irreducible k-points) to 54 s (2,196 irreducible k-points) on 4 vCPUs, summing to 2.0 min.", "BoltzTraP2, band interpolation and search for valleys (62 atoms, 24 bands, 396 irreducible k-points): 5 s on 4 vCPUs (AMD EPYC).", "Together these used 23 vCPU-hours."]}}